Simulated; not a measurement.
{"formula": "Fr2PdS2", "space_group": "Immm", "property": "orbital make-up of the electronic states", "method": {"name": "r²SCAN+rVV10, with Löwdin's projections of the states", "program": "our DFT code", "known_error": "In our tests on 61 crystals, our DFT code and VASP agreed within 0.05 eV on a centre and 1 point on a share nine times in ten, but another choice of orbitals often changes a share by 10 to 60% of itself, and typically moves a centre by 0.1 eV, or by 0.3 for an early metal's d and 0.7 for a metal's p."}, "notes": ["Our DFT code projects the states on free atoms' orbitals, made orthogonal by Löwdin's method, and our own script averages over energy, so counts and shares are approximate.", "A shell's centre is the mean energy of the middle 80% of its filled states, over all its element's atoms, and its marks are the means around their 10% and 90% points. Its count includes its share of the bonds, so a formally empty shell has one too.", "Energies are from the valence-band top, and states are counted down to −12 eV, or −17 for S 3p. A shell may have gaps between its marks, so its centre is a mean and needn't be a level. Weight in a distant band can pull a mark far out, and the centre too.", "The shares of the highest filled and the lowest empty state are means over any states that are degenerate with them. Those within 0.3 eV can differ, since a flatter band nearby can outweigh that state.", "The rest of the states lies in shells that aren't named, such as most elements' outer s, or in no orbital, as between the atoms. Most metals' empty p shells aren't projected on, so their neighbours' counts and shares take in part of that weight.", "The values leave out spin–orbit coupling.", "The remaining notes are on the crystal's structure and ground state.", "Nearly all the compounds of Fr from which the hull is built are copies of like elements' compounds, so a missing competing phase is likelier than usual.", "The gap in r²SCAN+rVV10 is typically 20 to 30% too narrow, by our tests."], "structure": {"cell": {"a": 3.743, "b": 7.519, "c": 10.61}, "sites": [["Fr", "4i", 0, 0, 0.3093], ["Pd", "2b", 0, 0.5, 0.5], ["S", "4g", 0, 0.2009, 0]], "relaxed_in": "r²SCAN+rVV10", "starting_structure": "a guess, made by putting other elements into another crystal's structure, with its cell estimated from like compounds, by learned potentials and a fit to DFT's volumes"}, "values": {"filled_shells": {"Pd 4d": {"electrons_per_atom": 8.9, "centre_eV": -2.49, "lower_mark_eV": -4.5, "upper_mark_eV": -0.9}, "S 3p": {"electrons_per_atom": 4.9, "centre_eV": -2.42, "lower_mark_eV": -4.8, "upper_mark_eV": -0.7}}, "shares_within_0.3_eV_of_the_valence_band_top_percent": {"S 3p": 60, "Pd 4d": 35, "the rest": 5}, "shares_within_0.3_eV_of_the_conduction_band_bottom_percent": {"S 3p": 48, "Pd 4d": 33, "the rest": 19}, "shares_of_the_highest_filled_state_percent": {"S 3p": 66, "Pd 4d": 31, "the rest": 4}, "shares_of_the_lowest_empty_state_percent": {"S 3p": 44, "Pd 4d": 33, "the rest": 23}}, "ground_state": {"method": "r²SCAN+rVV10", "program": "our DFT code", "energy_above_hull_meV_per_atom": 0, "magnetic_order": "none"}, "run_times": {"this_property": ["Our DFT code, r²SCAN+rVV10 single point with density of states (5 atoms, 8×8×8 k-mesh, 17×17×17 k-mesh for the density of states): 36 s on 16 vCPUs (Intel Xeon)."]}}